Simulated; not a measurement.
{"formula": "RbCuAu2S2", "space_group": "C2/m", "property": "Bader charges", "method": {"name": "r²SCAN+rVV10, with Bader's analysis of the density", "program": "our DFT code", "known_error": "In our tests on over 100 crystals, our DFT code's and VASP's mean charges of an element differed by 0.01 e in the median, and by about 0.3 e at most, in perchlorates, where our DFT code's match a calculation with all the electrons."}, "notes": ["A Bader charge is not an oxidation state: in a salt it's usually smaller, and in an alloy it also counts how the atoms share the space.", "Our own script averages the atoms' charges, and gives any maximum of the density on a bond between two like atoms of a non-metal or metalloid to those atoms.", "The values leave out spin–orbit coupling.", "The remaining notes are on the crystal's structure and ground state.", "r²SCAN+rVV10 puts Cu's and Ag's filled d levels too high, so such a compound's gap is typically 0.6 to 1.1 eV too narrow, and can close."], "values": {"mean_charges_e": {"Rb": 0.84, "Cu": 0.42, "Au": -0.03, "S": -0.6}, "mean_basin_volumes_Å3": {"Rb": 27.3, "Cu": 16.2, "Au": 28.4, "S": 25.6}}, "structure": {"cell": {"a": 9.322, "b": 6.077, "c": 5.347, "beta": 90.24}, "sites": [["Rb", "2a", 0, 0, 0], ["Cu", "2d", 0, 0.5, 0.5], ["Au", "4f", 0.25, 0.25, 0.5], ["S", "4i", 0.3414, 0, 0.794]], "relaxed_in": "r²SCAN+rVV10", "starting_structure": "a guess, made by putting other elements into another crystal's structure, and relaxing or resizing it with learned potentials"}, "ground_state": {"method": "r²SCAN+rVV10", "program": "our DFT code", "energy_above_hull_meV_per_atom": 17, "magnetic_order": "none"}, "run_times": {"this_property": ["Our DFT code, r²SCAN+rVV10 single point with Bader charges (6 atoms, 240 k-points): 38 s on 4 vCPUs (Intel Xeon)."]}}